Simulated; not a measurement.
{"series": "The ideal strength of polar orthorhombic crystals in tension along [1 0 0]", "what_changes": "the crystal", "about": "These values are gathered from the members' own records, and the series may have further members that aren't given here. A pair of members is compared in the methods that have both. The methods disagree on it if two put it in opposite orders, each by more than any stated margin, and it's otherwise too close to tell if one is within that margin. Signs are counted likewise. A percentage is null where the mean size is within the margin. Agreement between methods doesn't show that they're right.", "quantities": [{"quantity": "the peak stress, in GPa", "methods_and_checks": ["The ideal strength is the first peak of the true stress against the engineering strain, along a path that keeps the cell's periodicity and the symmetry that the load leaves. It is an upper bound for a crystal with no defects, and real ones usually fail far below it. Each functional followed its own path in VASP 6.6.1 (a patched build), but any value of HSE06's is an estimate from a single point. On the cases calculated so far, the main method missed its check against published measurements, most of them taken from abstracts or at second hand: the limit in tension should be at least the strength of the best whiskers, nanowires and sheets, and was 2.4 times that at the median of 31 axes. But it was over 10% below in 5, mostly fcc metals along [1 1 0], whose measurements are themselves doubtful. Over all, the order was right in 84% of the pairs whose measurements differ by over 30%."], "members": [{"member": "polar orthorhombic ZrO2", "note": "The functionals peak at very different strains, so they may not fail in the same way.", "r2SCAN": 9.79, "PBEsol": 12.2, "RPBE": 2.28, "HSE06": 8.58}, {"member": "polar orthorhombic HfO2", "note": "The functionals peak at very different strains, so they may not fail in the same way.", "r2SCAN": 11.0, "PBEsol": 13.0, "RPBE": 3.07, "HSE06": 9.34}], "agreement": {"margin": 0.2, "all methods": {"on_each_member's_sign": {"agree": 2, "disagree": 0}, "on_each_pair's_order": {"agree": 1, "disagree": 0}}, "PBEsol against r2SCAN": {"on_each_member's_sign": {"agree": 2, "disagree": 0}, "on_each_pair's_order": {"agree": 1, "disagree": 0}, "mean_difference": 2.21, "mean_absolute_difference_as_percent_of_the_mean_size": 21.2, "mean_absolute_difference_in_changes_between_members_as_percent_of_their_mean_size": 33.9}, "RPBE against r2SCAN": {"on_each_member's_sign": {"agree": 2, "disagree": 0}, "on_each_pair's_order": {"agree": 1, "disagree": 0}, "mean_difference": -7.72, "mean_absolute_difference_as_percent_of_the_mean_size": 74.3, "mean_absolute_difference_in_changes_between_members_as_percent_of_their_mean_size": 34.7}, "HSE06 against r2SCAN": {"on_each_member's_sign": {"agree": 2, "disagree": 0}, "on_each_pair's_order": {"agree": 1, "disagree": 0}, "mean_difference": -1.43, "mean_absolute_difference_as_percent_of_the_mean_size": 13.8, "mean_absolute_difference_in_changes_between_members_as_percent_of_their_mean_size": 37.2}}}, {"quantity": "the strain at the peak, in per cent", "methods_and_checks": ["The ideal strength is the first peak of the true stress against the engineering strain, along a path that keeps the cell's periodicity and the symmetry that the load leaves. It is an upper bound for a crystal with no defects, and real ones usually fail far below it. Each functional followed its own path in VASP 6.6.1 (a patched build), but any value of HSE06's is an estimate from a single point. On the cases calculated so far, the main method missed its check against published measurements, most of them taken from abstracts or at second hand: the limit in tension should be at least the strength of the best whiskers, nanowires and sheets, and was 2.4 times that at the median of 31 axes. But it was over 10% below in 5, mostly fcc metals along [1 1 0], whose measurements are themselves doubtful. Over all, the order was right in 84% of the pairs whose measurements differ by over 30%."], "members": [{"member": "polar orthorhombic ZrO2", "note": "The functionals peak at very different strains, so they may not fail in the same way.", "r2SCAN": 5.0, "PBEsol": 5.6, "RPBE": 2.1}, {"member": "polar orthorhombic HfO2", "note": "The functionals peak at very different strains, so they may not fail in the same way.", "r2SCAN": 4.4, "PBEsol": 5.6, "RPBE": 2.1}], "agreement": {"margin": 2.0, "all methods": {"on_each_member's_sign": {"agree": 2, "disagree": 0}, "on_each_pair's_order": {"agree": 0, "disagree": 0, "too_close_to_tell": 1}}, "PBEsol against r2SCAN": {"on_each_member's_sign": {"agree": 2, "disagree": 0}, "on_each_pair's_order": {"agree": 0, "disagree": 0, "too_close_to_tell": 1}, "mean_difference": 0.9, "mean_absolute_difference_as_percent_of_the_mean_size": 19.1, "mean_absolute_difference_in_changes_between_members_as_percent_of_their_mean_size": null}, "RPBE against r2SCAN": {"on_each_member's_sign": {"agree": 2, "disagree": 0}, "on_each_pair's_order": {"agree": 0, "disagree": 0, "too_close_to_tell": 1}, "mean_difference": -2.6, "mean_absolute_difference_as_percent_of_the_mean_size": 55.3, "mean_absolute_difference_in_changes_between_members_as_percent_of_their_mean_size": null}}}]}